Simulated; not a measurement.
{"material": "P-31m CaSb₂O₆(11-20) on Pnma Ca₂Sn(100)", "family": "junctions of semiconductors and insulators", "design": {"substrate": "Ca2Sn", "film": "CaSb2O6", "fit": 1}, "method": "One abrupt interface between two stoichiometric slabs in vacuum, at 0 K, with the film strained to the substrate. Indices are on the axes of each space group's standard setting. Each crystal was relaxed beforehand in r²SCAN+rVV10 in VASP. The learned potential PET-MAD ranked its faces and endings, and with D3 chose the arrangement, and but for magnetic metals and some other magnets set the film's thinning and inner displacements and each slab's far face, which DFT holds as they are. r²SCAN+rVV10 in our DFT code (PAW, 480 eV, dipole correction) relaxed up to 6 Å on each side of the interface, and the same atoms of each slab alone, for up to three pairs of endings. The values are those of the pair with the highest work of separation less the cost of its two cuts, which is the potential's less what the bare slabs gain in DFT. Band edges are those of the unstrained bulk crystals in HSE06, plus any spin–orbit shift from r²SCAN in VASP, lined up by the atoms' potentials in each slab's middle, and followed to the interface along any field there.", "check_against_measurements": {"summary": "The valence offsets were compared with published measurements on 103 pairs, whatever face was measured, and the conduction offsets on 40, many of them derived from measured gaps. They were 0.91 and 0.93 eV off (root mean square). Half of the valence offsets were within 0.38 eV, but 19 missed by over 1 eV, and the worst by 3.9 eV. Sorted afterwards, those with a face that is said to be made neutral by a partly filled plane, or with a warning of a field, did no better than predicting no change, and those with a gap of over 6 eV were about 1.2 eV off. The work and the dipole are unchecked. About a fifth of the library was added after this comparison: most of its magnets, ordered alloys and semimetals, every crystal of over 24 atoms, and those with Pr, Nd or a noble gas.", "properties": {"valence offset": {"bar": "missed, with a mean error in a change of 0.92 eV, against a bar of 0.35 and 1.76 for predicting no change", "least_change_taken_as_resolved": "0.95 eV"}, "conduction offset": {"bar": "missed, with a mean error in a change of 0.70 eV, against a bar of 0.35 and 1.42 for predicting no change", "least_change_taken_as_resolved": "0.95 eV"}}}, "warnings": ["Nothing tests how far the two crystals would react in time, or whether this interface could be grown. Other faces, endings or oxygen contents can give very different values."], "caution": "Some of these results are doubtful; see the notes after them.", "substrate": {"formula": "Ca2Sn", "space_group": "Pnma", "lattice_lengths_A": [7.907, 5.04, 9.531], "face": "(100)", "cells_in_the_ending": 1, "outer_planes_before_relaxing": "Ca, Ca at 1.1 Å, Sn₂ at 1.8 Å, Ca at 2.5 Å", "on_the_relaxed_bare_face": "each element's outermost atom lies at a depth of 0.0 Å for Ca and 1.1 Å for Sn", "hse06_gap_eV": 0.38, "r2scan_rvv10_gap_without_spin_orbit_coupling_eV": 0.31, "spin_orbit_coupling_included": true, "bare_ionisation_energy_eV": 2.44, "bare_electron_affinity_eV": 2.06}, "film": {"formula": "CaSb2O6", "space_group": "P-31m", "lattice_lengths_A": [5.253, 5.253, 4.989], "face": "(11-20)", "cells_in_the_ending": 1, "outer_planes_before_relaxing": "O₃, CaSb₂ at 1.0 Å, O₃ at 1.8 Å, O₃ at 2.7 Å", "on_the_relaxed_bare_face": "each element's outermost atom lies at a depth of 0.0 Å for O, 0.9 Å for Ca and 1.0 Å for Sb", "note": "The lattice lengths are the unstrained crystal's, and the bare levels the strained film's.", "hse06_gap_eV": 4.8, "r2scan_rvv10_gap_without_spin_orbit_coupling_eV": 3.64, "spin_orbit_coupling_included": true, "bare_ionisation_energy_eV": 9.04, "bare_electron_affinity_eV": 4.24}, "fit": "1 cell of CaSb₂O₆(11-20) on 1 of Ca₂Sn(100), with [0001] along [010], in 48.0 Å² and 99 atoms; the film is strained by +4.8% and +1.0% in the plane and −2.3% along its normal", "values": {"valence_offset_eV": -3.76, "conduction_offset_eV": 0.67, "work_of_separation_J_per_m2": 3.18, "shortest_distance_across_A": 2.11, "interface_dipole_eV": 2.84, "alignment": "straddling (type I), with the lower conduction edge in Ca₂Sn and the higher valence edge in Ca₂Sn"}, "standard_errors": {}, "definitions": {"valence_offset_eV": "The film's valence edge less the substrate's.", "conduction_offset_eV": "The film's conduction edge less the substrate's.", "work_of_separation_J_per_m2": "The energy to part the interface into two relaxed slabs, with the film still strained.", "shortest_distance_across_A": "The shortest distance between an atom of the substrate and one of the film.", "interface_dipole_eV": "How far joining raises the film's levels against the substrate's, from where a common vacuum level puts them."}, "search": ["the learned potential PET-MAD, with D3's dispersion, relaxed 32 placings, and has a work of separation of 3.02 J/m² for this one", "Ca₂Sn ends, before relaxing and in one cell of its face, in Ca, Ca at 1.1 Å, Sn₂ at 1.8 Å, Ca at 2.5 Å", "CaSb₂O₆ ends, before relaxing and in one cell of its face, in O₃, CaSb₂ at 1.0 Å, O₃ at 1.8 Å, O₃ at 2.7 Å"], "other_endings": [], "bonding": "shortest distance across 2.11 Å (O–Ca, the film's atom first); contacts within 1.17 times their covalent radii and 0.7 Å of both atoms' shortest: O–Ca 14.6 per nm² at 2.11–2.37 Å", "structure": {"cell_A": [[5.04, 0.0, 0.0], [0.0, 9.531, 0.0], [0.0, 0.0, 56.0]], "symbols": "Ca Ca Sn Sn Ca Ca Ca Ca Sn Sn Ca Ca Ca Ca Sn Sn Ca Ca Ca Ca Sn Sn Ca Ca Ca Ca Sn Sn Ca Ca Ca Ca Sn Sn Ca Ca O O O Ca Sb Sb O O O O O O Ca Sb Sb O O O O O O Ca Sb Sb O O O O O O Ca Sb Sb O O O O O O Ca Sb Sb O O O O O O Ca Sb Sb O O O O O O Ca Sb Sb O O O", "substrate_atoms": 36, "positions_from_the_learned_potential_A": [[1.26, 7.79, 7.55], [1.26, 4.0, 8.03], [3.78, 5.95, 8.68], [1.26, 1.11, 9.09], [3.78, 9.01, 9.79], [3.79, 3.03, 10.67], [1.26, 6.54, 11.13], [1.26, 0.69, 12.23], [3.78, 8.49, 12.94], [1.26, 3.72, 12.94], [3.78, 5.44, 13.67], [3.78, 1.75, 14.74], [1.26, 7.78, 15.1], [1.26, 4.09, 16.16], [3.78, 5.81, 16.89], [1.26, 1.04, 16.9], [3.78, 8.85, 17.63], [3.78, 3.01, 18.69], [1.26, 6.52, 19.05], [1.26, 0.68, 20.11], [3.78, 8.49, 20.84], [1.26, 3.72, 20.85], [3.78, 5.44, 21.58], [3.78, 1.75, 22.64], [1.26, 7.78, 23.0], [1.26, 4.09, 24.07], [3.78, 5.81, 24.8], [1.26, 1.04, 24.8], [3.8, 8.83, 26.15], [3.73, 2.69, 26.4], [1.26, 6.59, 26.66], [1.0, 6.85, 30.16], [3.72, 5.48, 27.98], [1.29, 0.54, 27.83], [1.06, 3.59, 29.24], [3.85, 0.84, 29.77], [1.71, 9.03, 48.45], [1.71, 3.15, 48.45], [1.5, 6.09, 48.15], [0.59, 1.33, 47.57], [2.51, 4.53, 47.46], [2.51, 7.66, 47.47], [3.75, 6.09, 47.01], [3.87, 3.2, 46.63], [3.87, 8.99, 46.63], [1.68, 4.33, 45.71], [1.68, 7.86, 45.71], [1.8, 1.33, 45.59], [0.27, 6.09, 44.92], [2.89, 9.29, 44.93], [2.89, 2.9, 44.93], [3.99, 1.33, 44.28], [3.98, 7.87, 43.99], [3.98, 4.32, 43.99], [1.82, 9.09, 43.27], [1.81, 3.1, 43.27], [1.82, 6.1, 43.02], [0.38, 1.33, 42.34], [2.9, 4.54, 42.34], [2.9, 7.65, 42.34], [3.99, 6.09, 41.67], [3.99, 3.1, 41.42], [3.99, 9.09, 41.42], [1.82, 4.32, 40.7], [1.81, 7.87, 40.7], [1.82, 1.33, 40.45], [0.38, 6.09, 39.78], [2.9, 9.3, 39.78], [2.9, 2.89, 39.78], [3.99, 1.33, 39.1], [3.99, 7.86, 38.86], [3.99, 4.33, 38.86], [1.82, 9.09, 38.14], [1.81, 3.1, 38.14], [1.82, 6.1, 37.89], [0.38, 1.33, 37.21], [2.9, 4.54, 37.21], [2.9, 7.65, 37.21], [3.99, 6.09, 36.54], [4.05, 3.14, 36.3], [4.06, 9.06, 36.33], [1.91, 4.34, 35.44], [1.92, 7.86, 35.46], [1.89, 1.35, 35.16], [0.39, 6.07, 34.82], [3.07, 9.3, 34.65], [3.06, 2.9, 34.62], [4.25, 1.33, 34.19], [4.23, 7.87, 33.77], [4.27, 4.21, 33.69], [2.34, 9.32, 32.83], [2.25, 2.96, 32.78], [2.13, 4.82, 30.7], [0.69, 1.26, 32.57], [3.57, 4.23, 31.82], [3.36, 7.69, 32.0], [4.63, 5.94, 31.65], [4.57, 2.76, 30.93], [4.72, 8.77, 31.05]], "relaxed_positions_A": [[1.26, 7.79, 7.55], [1.26, 4.0, 8.03], [3.78, 5.95, 8.68], [1.26, 1.11, 9.09], [3.78, 9.01, 9.79], [3.79, 3.03, 10.67], [1.26, 6.54, 11.13], [1.26, 0.69, 12.23], [3.78, 8.49, 12.94], [1.26, 3.72, 12.94], [3.78, 5.44, 13.67], [3.78, 1.75, 14.74], [1.26, 7.78, 15.1], [1.26, 4.09, 16.16], [3.78, 5.81, 16.89], [1.26, 1.04, 16.9], [3.78, 8.85, 17.63], [3.78, 3.01, 18.69], [1.26, 6.52, 19.05], [1.26, 0.68, 20.11], [3.78, 8.49, 20.84], [1.26, 3.72, 20.85], [3.78, 5.44, 21.58], [3.78, 1.75, 22.64], [1.26, 7.78, 23.0], [1.26, 4.09, 24.07], [3.78, 5.81, 24.8], [1.26, 1.04, 24.8], [3.82, 8.85, 25.99], [3.78, 2.6, 26.5], [1.27, 6.66, 26.82], [0.74, 6.76, 30.54], [3.74, 5.36, 28.02], [1.34, 0.49, 27.67], [1.21, 3.45, 29.47], [3.97, 0.6, 29.74], [1.56, 9.11, 48.64], [1.56, 3.24, 48.64], [1.35, 6.18, 48.34], [0.44, 1.41, 47.76], [2.36, 4.61, 47.66], [2.36, 7.75, 47.66], [3.6, 6.18, 47.2], [3.72, 3.28, 46.82], [3.72, 9.07, 46.82], [1.53, 4.41, 45.9], [1.53, 7.94, 45.9], [1.65, 1.41, 45.78], [0.12, 6.18, 45.11], [2.74, 9.37, 45.12], [2.74, 2.98, 45.12], [3.84, 1.41, 44.47], [3.83, 7.95, 44.18], [3.83, 4.4, 44.18], [1.67, 9.17, 43.46], [1.66, 3.18, 43.46], [1.67, 6.18, 43.21], [0.23, 1.41, 42.53], [2.75, 4.62, 42.53], [2.75, 7.74, 42.53], [3.84, 6.18, 41.86], [3.84, 3.18, 41.61], [3.84, 9.17, 41.61], [1.67, 4.41, 40.89], [1.66, 7.95, 40.89], [1.67, 1.41, 40.64], [0.23, 6.18, 39.97], [2.75, 9.38, 39.97], [2.75, 2.97, 39.97], [3.84, 1.41, 39.29], [3.84, 7.94, 39.05], [3.84, 4.41, 39.05], [1.67, 9.17, 38.33], [1.66, 3.18, 38.33], [1.67, 6.18, 38.08], [0.23, 1.41, 37.4], [2.75, 4.62, 37.4], [2.75, 7.74, 37.4], [3.84, 6.18, 36.73], [3.88, 3.21, 36.54], [3.92, 9.14, 36.56], [1.72, 4.4, 35.72], [1.77, 7.96, 35.69], [1.79, 1.4, 35.5], [0.21, 6.1, 34.91], [2.95, 9.41, 34.87], [2.87, 2.98, 34.84], [4.1, 1.44, 34.38], [4.07, 7.94, 34.03], [3.99, 4.36, 33.98], [2.17, 9.38, 33.1], [2.0, 3.05, 33.09], [1.99, 4.94, 30.99], [0.58, 1.3, 32.63], [3.51, 4.16, 31.98], [3.16, 7.65, 32.28], [4.4, 6.01, 32.07], [5.63, 1.71, 30.48], [4.48, 8.61, 31.23]], "largest_force_eV_per_A": 0.036}, "notes_on_the_results": {"warnings": ["In the slab of CaSb₂O₆, the elements' potentials have shifted from the bulk's by amounts that differ by 0.30 eV, and their mean places its edges.", "The joined cell has rearranged, moving an atom of Ca in Ca₂Sn by 4.3 Å and an atom of O in CaSb₂O₆ by 2.5 Å, and another search could end elsewhere.", "The crystals have begun to react or mix, and the values include that. These atoms have lost at least half of their shortest bonds to their own crystal, and are bonded to the other: 1 Ca of Ca₂Sn (from Sn to O) and 2 O of CaSb₂O₆ (from Sb to Ca)."]}, "run_times": ["structure search with the learned potential PET-MAD and D3 (99 atoms): 484 s on 16 vCPUs (AMD EPYC).", "r²SCAN+rVV10 potentials and edges of a bulk crystal in our DFT code, 2 runs (9 to 12 atoms): 4 to 7 s each on 16 vCPUs (AMD EPYC).", "HSE06 band edges of a bulk crystal in our DFT code, 2 runs (9 to 12 atoms): 10 to 13 s each on 16 vCPUs (AMD EPYC).", "r²SCAN+rVV10 relaxation of a slab in our DFT code, 3 runs (36 to 99 atoms): 28 to 1,425 s each on 16 vCPUs (Intel Xeon).", "r²SCAN+rVV10 single point of a slab in our DFT code, 3 runs (36 to 99 atoms): 25 to 138 s each on 16 vCPUs (Intel Xeon)."]}